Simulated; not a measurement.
{"formula": "RaPb2(CO3)2F2", "space_group": "R-3m", "property": "Bader charges", "method": {"name": "r²SCAN+rVV10, with Bader's analysis of the density", "program": "our DFT code", "known_error": "In our tests on over 100 crystals, our DFT code's and VASP's mean charges of an element differed by 0.01 e in the median, and by about 0.3 e at most, in perchlorates, where our DFT code's match a calculation with all the electrons."}, "notes": ["A Bader charge is not an oxidation state: in a salt it's usually smaller, and in an alloy it also counts how the atoms share the space.", "Our own script averages the atoms' charges, and gives any maximum of the density on a bond between two like atoms of a non-metal or metalloid to those atoms.", "The values leave out spin–orbit coupling.", "The remaining notes are on the crystal's structure and ground state.", "Nearly all the compounds of Ra from which the hull is built are copies of like elements' compounds, so a missing competing phase is likelier than usual.", "The gap in r²SCAN+rVV10 is typically 20 to 30% too narrow, by our tests.", "With spin–orbit coupling a gap in r²SCAN+rVV10 is usually too narrow, so it needn't be nearer the real one than the gap without."], "values": {"mean_charges_e": {"Ra": 1.77, "Pb": 1.48, "C": 2.34, "O": -1.3, "F": -0.8}, "mean_basin_volumes_Å3": {"Ra": 26.3, "Pb": 19.9, "C": 3.0, "O": 13.3, "F": 15.1}}, "structure": {"cell": {"a": 5.18, "c": 23.477}, "sites": [["Ra", "3a", 0, 0, 0], ["Pb", "6c", 0, 0, 0.2139], ["C", "6c", 0, 0, 0.4326], ["O", "18h", 0.1434, 0.8566, 0.5667], ["F", "6c", 0, 0, 0.3089]], "relaxed_in": "r²SCAN+rVV10", "starting_structure": "a guess, made by putting other elements into another crystal's structure, with its cell estimated from like compounds, by learned potentials and a fit to DFT's volumes"}, "ground_state": {"method": "r²SCAN+rVV10", "program": "our DFT code", "energy_above_hull_meV_per_atom": 0, "magnetic_order": "none"}, "run_times": {"this_property": ["Our DFT code, r²SCAN+rVV10 single point with Bader charges (13 atoms, 196 k-points): 37 s on 4 vCPUs (Intel Xeon)."]}}